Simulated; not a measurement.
{"formula": "Ra3SrCa2W2O12", "space_group": "R3", "property": "Bader charges", "method": {"name": "r²SCAN, with Bader's analysis of the density", "program": "our DFT code", "known_error": "In our tests on over 100 crystals, our DFT code's and VASP's mean charges of an element differed by 0.01 e in the median, and by about 0.3 e at most, in perchlorates, where our DFT code's match a calculation with all the electrons."}, "notes": ["A Bader charge is not an oxidation state: in a salt it's usually smaller, and in an alloy it also counts how the atoms share the space.", "Our own script averages the atoms' charges, and gives any maximum of the density on a bond between two like atoms of a non-metal or metalloid to those atoms.", "The values leave out spin–orbit coupling.", "The remaining notes are on the crystal's structure and ground state.", "Nearly all the compounds of Ra from which the hull is built are copies of like elements' compounds, so a missing competing phase is likelier than usual.", "In a wide-gap oxide of Ti, V, Nb, Ta, Mo or W, the gap in r²SCAN is typically 0 to 15% below the measured edge of absorption, by our tests."], "values": {"mean_charges_e": {"Ra": 1.63, "Sr": 1.66, "Ca": 1.58, "W": 3.12, "O": -1.33}, "mean_basin_volumes_Å3": {"Ra": 25.3, "Sr": 17.9, "Ca": 11.0, "W": 8.5, "O": 14.0}}, "structure": {"cell": {"a": 5.977, "c": 29.149}, "sites": [["Ra", "3a", 0, 0, 0], ["Ra", "3a", 0, 0, 0.2495], ["Ra", "3a", 0, 0, 0.4995], ["Sr", "3a", 0, 0, 0.752], ["Ca", "3a", 0, 0, 0.1236], ["Ca", "3a", 0, 0, 0.6256], ["W", "3a", 0, 0, 0.3758], ["W", "3a", 0, 0, 0.8736], ["O", "9b", 0.0301, 0.4862, 0.0044], ["O", "9b", 0.0321, 0.4991, 0.5017], ["O", "9b", 0.1257, 0.7581, 0.0803], ["O", "9b", 0.1679, 0.8049, 0.5787]], "relaxed_in": "r²SCAN", "starting_structure": "a guess, made by putting other elements into another crystal's structure, with its cell estimated from like compounds, by learned potentials and a fit to DFT's volumes"}, "ground_state": {"method": "r²SCAN", "program": "our DFT code", "energy_above_hull_meV_per_atom": 18, "magnetic_order": "none"}, "notes_on_the_results": {"notes": ["The remaining notes are on the crystal's structure and ground state.", "The crystal's relaxation began in space group P1 with 20 atoms in the primitive cell, and ended within 0.03 Å of the higher symmetry of space group R3."]}, "run_times": {"this_property": ["Our DFT code, r²SCAN single point with Bader charges (20 atoms, 140 k-points): 44 s on 16 vCPUs (Intel Xeon)."]}}